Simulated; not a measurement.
{"material": "F-43m AlP(111)A on P4₁2₁2 TeO₂(110)", "family": "junctions of semiconductors and insulators", "design": {"substrate": "TeO2", "film": "AlP", "fit": 1}, "method": "One abrupt interface between two stoichiometric slabs in vacuum, at 0 K, with the film strained to the substrate. Indices are on the axes of each space group's standard setting. Each crystal was relaxed beforehand in r²SCAN+rVV10 in VASP. The learned potential PET-MAD ranked its faces and endings, and with D3 chose the arrangement, and but for magnetic metals and some other magnets set the film's thinning and inner displacements and each slab's far face, which DFT holds as they are. r²SCAN+rVV10 in our DFT code (PAW, 480 eV, dipole correction) relaxed up to 6 Å on each side of the interface, and the same atoms of each slab alone, for up to three pairs of endings. The values are those of the pair with the highest work of separation less the cost of its two cuts, which is the potential's less what the bare slabs gain in DFT. Band edges are those of the unstrained bulk crystals in HSE06, plus any spin–orbit shift from r²SCAN in VASP, lined up by the atoms' potentials in each slab's middle, and followed to the interface along any field there.", "check_against_measurements": {"summary": "The valence offsets were compared with published measurements on 103 pairs, whatever face was measured, and the conduction offsets on 40, many of them derived from measured gaps. They were 0.91 and 0.93 eV off (root mean square). Half of the valence offsets were within 0.38 eV, but 19 missed by over 1 eV, and the worst by 3.9 eV. Sorted afterwards, those with a face that is said to be made neutral by a partly filled plane, or with a warning of a field, did no better than predicting no change, and those with a gap of over 6 eV were about 1.2 eV off. The work and the dipole are unchecked. About a fifth of the library was added after this comparison: most of its magnets, ordered alloys and semimetals, every crystal of over 24 atoms, and those with Pr, Nd or a noble gas.", "properties": {"valence offset": {"bar": "missed, with a mean error in a change of 0.92 eV, against a bar of 0.35 and 1.76 for predicting no change", "least_change_taken_as_resolved": "0.95 eV"}, "conduction offset": {"bar": "missed, with a mean error in a change of 0.70 eV, against a bar of 0.35 and 1.42 for predicting no change", "least_change_taken_as_resolved": "0.95 eV"}}}, "known_limit": "Our DFT code often warns that a k-mesh, which is shifted off Γ, lacks the crystal's symmetry. For 107 bulk crystals with that warning, the HSE06 gaps were within 0.1 eV of VASP's. Its effect on the slabs is untested.", "warnings": ["Nothing tests how far the two crystals would react in time, or whether this interface could be grown. Other faces, endings or oxygen contents can give very different values."], "caution": "Some of these results are doubtful; see the notes after them.", "substrate": {"formula": "TeO2", "space_group": "P4_12_12", "lattice_lengths_A": [4.776, 4.776, 7.6], "face": "(110)", "cells_in_the_ending": 1, "outer_planes_before_relaxing": "O, Te₂ at 0.5 Å, O at 0.8 Å, O₂ at 1.7 Å (the cut goes through a plane of TeO₂, and leaves it partly filled, with O)", "on_the_relaxed_bare_face": "each element's outermost atom lies at a depth of 0.0 Å for O and 0.8 Å for Te", "hse06_gap_eV": 4.13, "r2scan_rvv10_gap_without_spin_orbit_coupling_eV": 3.46, "spin_orbit_coupling_included": true, "bare_ionisation_energy_eV": 6.72, "bare_electron_affinity_eV": 2.59}, "film": {"formula": "AlP", "space_group": "F-43m", "lattice_lengths_A": [5.464, 5.464, 5.464], "face": "(111)A", "cells_in_the_ending": 4, "outer_planes_before_relaxing": "Al₃, P₄ at 0.8 Å", "on_the_relaxed_bare_face": "each element's outermost atom lies at a depth of 0.0 Å for Al and 0.1 Å for P", "note": "The lattice lengths are the unstrained crystal's, and the bare levels the strained film's.", "hse06_gap_eV": 2.27, "r2scan_rvv10_gap_without_spin_orbit_coupling_eV": 1.86, "spin_orbit_coupling_included": false, "bare_ionisation_energy_eV": 5.35, "bare_electron_affinity_eV": 3.09}, "fit": "8 cells of AlP(111)A on 2 of TeO₂(110), with [10-1] along [001], in 102.7 Å² and 256 atoms; the film is strained by +0.9% and −1.6% in the plane and +0.2% along its normal", "values": {"valence_offset_eV": 1.34, "conduction_offset_eV": -0.52, "work_of_separation_J_per_m2": 1.57, "shortest_distance_across_A": 1.71, "interface_dipole_eV": -0.02, "alignment": "straddling (type I), with the lower conduction edge in AlP and the higher valence edge in AlP"}, "standard_errors": {"work_of_separation_J_per_m2": 0.03, "valence_offset_eV": 0.46, "conduction_offset_eV": 0.46, "interface_dipole_eV": 0.12, "shortest_distance_across_A": 0.01}, "definitions": {"valence_offset_eV": "The film's valence edge less the substrate's.", "conduction_offset_eV": "The film's conduction edge less the substrate's.", "work_of_separation_J_per_m2": "The energy to part the interface into two relaxed slabs, with the film still strained.", "shortest_distance_across_A": "The shortest distance between an atom of the substrate and one of the film.", "interface_dipole_eV": "How far joining raises the film's levels against the substrate's, from where a common vacuum level puts them.", "standard_errors": "Rough allowances for tied endings, a field in a slab, charge in r²SCAN's bands or a semimetal's gap on the k-mesh. They aren't statistical, and leave out the method's own error."}, "search": ["the learned potential PET-MAD, with D3's dispersion, relaxed 64 placings of 4 pairs of endings, and has a work of separation of 1.43 J/m² for this one", "TeO₂ ends, before relaxing and in one cell of its face, in O, Te₂ at 0.5 Å, O at 0.8 Å, O₂ at 1.7 Å (the cut goes through a plane of TeO₂, and leaves it partly filled, with O)", "AlP(111)A is made neutral by a partly filled outer plane, and ends, before relaxing and in 4 cells of its face, in Al₃, P₄ at 0.8 Å"], "other_endings": ["in the same DFT with AlP ending in P, Al₄ at 2.4 Å, which ranks 0.04 J/m² behind: valence offset +0.41 eV, conduction offset −1.45 eV, dipole +0.22 eV and work of separation 1.63 J/m², with a bare ionisation energy of 6.53 eV for AlP and Al–O nearest across (its joined cell's furthest atom, of P, moved 3.39 Å; less sure, for states deep in a bare slab's gap, a rearranged joined cell, a rearranged bare slab and the start of a reaction or of mixing)", "in the same DFT with TeO₂ ending in Te₂, O₂ at 0.4 Å, O₂ at 1.3 Å, O₂ at 2.0 Å (the cut goes through a plane of Te₄, and leaves it partly filled, with Te₂), which ranks 0.47 J/m² behind: valence offset +1.12 eV, conduction offset −0.74 eV, dipole +0.37 eV and work of separation 1.02 J/m², with a bare ionisation energy of 6.10 eV for TeO₂ and Al–O nearest across (its joined cell's furthest atom, of O, moved 3.08 Å; less sure, for a rearranged joined cell and the start of a reaction or of mixing)", "another pair of endings ties with the first, in this ranking or in the potential's alone, so its values could have come first"], "bonding": "shortest distance across 1.71 Å (Al–O, the film's atom first); contacts within 1.17 times their covalent radii and 0.7 Å of both atoms' shortest: Al–O 4.9 per nm² at 1.71–1.78 Å, P–Te 1.9 per nm² at 2.50–2.55 Å, Al–Te 1.0 per nm² at 2.75 Å", "structure": {"cell_A": [[0.0, 7.6, 0.0], [-13.508, 0.0, 0.0], [0.0, 0.0, 57.6]], "symbols": "O Te Te O O O O O O O Te Te Te Te O O O O O O O O Te Te Te Te O O O O O O O O Te Te Te Te O O O O O O O O Te Te Te Te O O O O O O O O Te Te Te Te O O O O O O O Te Te O O Te Te O O O O O O O Te Te Te Te O O O O O O O O Te Te Te Te O O O O O O O O Te Te Te Te O O O O O O O O Te Te Te Te O O O O O O O O Te Te Te Te O O O O O O O Te Te O Al P P P P Al Al Al Al P P P P Al Al Al Al P P P P Al Al Al Al P P P P Al Al Al Al P P P P Al Al Al Al P P P P Al Al Al Al P P P P Al Al Al Al P P P P Al Al Al Al P P P P Al Al Al Al P P P P Al Al Al Al P P P P Al Al Al Al P P P P Al Al Al Al P P P P Al Al Al Al P P P P Al Al Al", "substrate_atoms": 144, "positions_from_the_learned_potential_A": [[-1.62, 2.94, 6.84], [-3.12, 2.23, 7.53], [-7.26, 7.58, 7.64], [-2.41, 0.4, 7.84], [-6.43, 1.21, 8.76], [-0.55, 6.06, 8.71], [-3.83, 5.31, 9.55], [-2.96, 2.48, 9.44], [-5.48, 3.25, 10.32], [-1.4, 4.21, 10.57], [-3.48, 3.94, 10.69], [-6.66, 1.89, 10.83], [-0.21, 5.65, 10.79], [-3.45, 7.56, 10.96], [-1.4, 7.08, 11.19], [-5.5, 0.44, 11.26], [-3.01, 1.36, 12.18], [-3.84, 6.15, 12.18], [-0.38, 5.25, 12.89], [-6.34, 2.4, 12.85], [-2.04, 3.31, 13.8], [-4.71, 4.29, 13.8], [-6.75, 3.8, 14.06], [-3.22, 1.9, 14.21], [-3.53, 5.7, 14.21], [-6.75, 0.0, 14.37], [-4.71, 7.11, 14.62], [-2.04, 0.49, 14.62], [-6.35, 1.41, 15.55], [-0.41, 6.19, 15.55], [-3.78, 5.21, 16.25], [-2.97, 2.39, 16.25], [-5.42, 3.31, 17.18], [-1.34, 4.29, 17.18], [-3.38, 3.8, 17.43], [-6.6, 1.9, 17.59], [-0.15, 5.7, 17.59], [-3.38, 0.0, 17.74], [-1.34, 7.11, 18.0], [-5.42, 0.49, 18.0], [-2.97, 1.41, 18.92], [-3.78, 6.19, 18.92], [-0.41, 5.21, 19.63], [-6.35, 2.39, 19.63], [-2.04, 3.31, 20.56], [-4.71, 4.29, 20.56], [-6.75, 3.8, 20.81], [-3.22, 1.9, 20.97], [-3.53, 5.7, 20.97], [-6.75, 0.0, 21.12], [-4.71, 7.11, 21.37], [-2.04, 0.49, 21.37], [-6.34, 1.44, 22.26], [-0.4, 6.14, 22.41], [-3.75, 5.19, 23.06], [-2.96, 2.4, 23.06], [-5.42, 3.26, 24.08], [-1.3, 4.35, 24.31], [-3.43, 3.78, 24.29], [-6.7, 1.84, 24.39], [-0.13, 5.83, 24.31], [-3.42, 0.2, 24.36], [-1.33, 7.16, 24.85], [-5.4, 0.48, 24.65], [-2.95, 1.49, 25.62], [-3.72, 6.57, 25.89], [-13.4, 5.82, 28.57], [-6.72, 2.23, 26.4], [-3.27, 5.74, 28.31], [-5.99, 3.81, 27.23], [-2.66, 7.3, 27.36], [-3.8, 0.93, 28.21], [-8.37, 2.94, 6.84], [-9.87, 2.23, 7.53], [-0.51, 7.58, 7.64], [-9.16, 0.4, 7.84], [-13.19, 1.21, 8.76], [-7.3, 6.06, 8.71], [-10.59, 5.31, 9.55], [-9.71, 2.48, 9.44], [-12.24, 3.25, 10.32], [-8.15, 4.21, 10.57], [-10.24, 3.94, 10.69], [-13.42, 1.89, 10.83], [-6.97, 5.65, 10.79], [-10.2, 7.56, 10.96], [-8.16, 7.08, 11.19], [-12.25, 0.44, 11.26], [-9.76, 1.36, 12.18], [-10.59, 6.15, 12.18], [-7.13, 5.25, 12.89], [-13.1, 2.4, 12.85], [-8.8, 3.31, 13.8], [-11.47, 4.29, 13.8], [-13.51, 3.8, 14.06], [-9.98, 1.9, 14.21], [-10.29, 5.7, 14.21], [0.0, 0.0, 14.37], [-11.47, 7.11, 14.62], [-8.8, 0.49, 14.62], [-13.1, 1.41, 15.55], [-7.16, 6.19, 15.55], [-10.54, 5.21, 16.25], [-9.72, 2.39, 16.25], [-12.17, 3.31, 17.18], [-8.09, 4.29, 17.18], [-10.13, 3.8, 17.43], [-13.35, 1.9, 17.59], [-6.91, 5.7, 17.59], [-10.13, 0.0, 17.74], [-8.09, 7.11, 18.0], [-12.17, 0.49, 18.0], [-9.72, 1.41, 18.92], [-10.54, 6.19, 18.92], [-7.16, 5.21, 19.63], [-13.1, 2.39, 19.63], [-8.8, 3.31, 20.56], [-11.47, 4.29, 20.56], [0.0, 3.8, 20.81], [-9.98, 1.9, 20.97], [-10.29, 5.7, 20.97], [0.0, 0.0, 21.12], [-11.47, 7.11, 21.37], [-8.8, 0.49, 21.37], [-13.12, 1.42, 22.2], [-7.14, 6.17, 22.28], [-10.57, 5.25, 23.05], [-9.82, 2.42, 23.05], [-12.16, 3.45, 24.12], [-8.06, 4.27, 23.92], [-10.15, 3.85, 24.27], [-13.39, 2.13, 24.88], [-6.87, 5.69, 24.39], [-10.25, 0.24, 24.32], [-8.02, 7.13, 24.72], [-12.16, 0.56, 24.69], [-9.62, 1.47, 25.57], [-10.4, 6.57, 25.82], [-7.14, 5.14, 26.42], [-13.18, 2.5, 26.64], [-9.89, 5.81, 28.19], [-0.18, 3.89, 29.29], [-9.28, 7.35, 27.23], [-10.44, 0.95, 28.14], [-0.23, 3.3, 50.76], [-4.75, 3.29, 50.0], [-1.31, 5.1, 49.64], [-4.89, 7.09, 49.62], [-1.31, 1.49, 49.64], [-0.25, 3.29, 48.35], [-3.68, 1.52, 48.99], [-0.08, 7.1, 48.99], [-3.68, 5.07, 48.99], [-3.59, 5.2, 46.54], [-0.22, 7.09, 46.54], [-3.59, 1.38, 46.54], [-0.22, 3.29, 46.15], [-5.82, 1.39, 45.66], [-2.45, 3.29, 45.66], [-5.82, 5.19, 45.66], [-2.45, 7.09, 45.66], [-2.46, 7.09, 43.3], [-5.84, 5.19, 43.3], [-2.46, 3.29, 43.3], [-5.84, 1.39, 43.3], [-4.7, 3.29, 42.5], [-1.32, 5.19, 42.5], [-4.7, 7.09, 42.5], [-1.32, 1.39, 42.5], [-1.34, 1.39, 40.14], [-4.71, 7.09, 40.14], [-1.34, 5.19, 40.14], [-4.71, 3.29, 40.14], [-3.57, 5.19, 39.34], [-0.19, 7.09, 39.34], [-3.57, 1.39, 39.34], [-0.19, 3.29, 39.34], [-0.21, 3.29, 36.97], [-3.59, 1.39, 36.97], [-0.21, 7.09, 36.97], [-3.59, 5.19, 36.97], [-2.45, 7.09, 36.18], [-5.82, 5.19, 36.18], [-2.45, 3.29, 36.18], [-5.82, 1.39, 36.18], [-5.84, 1.41, 33.82], [-2.45, 3.18, 33.82], [-5.81, 5.16, 33.85], [-2.44, 7.08, 33.82], [-1.28, 1.33, 32.85], [-4.7, 7.09, 33.06], [-1.3, 5.11, 33.24], [-4.67, 3.29, 32.98], [-4.59, 3.32, 30.59], [-1.41, 5.29, 30.95], [-4.93, 7.12, 30.79], [-1.26, 1.36, 30.44], [-3.63, 1.24, 29.95], [-0.04, 6.94, 29.93], [-3.61, 5.43, 30.0], [-6.99, 7.1, 50.76], [-11.5, 7.09, 50.0], [-8.06, 1.3, 49.64], [-11.64, 3.29, 49.62], [-8.06, 5.29, 49.64], [-7.01, 7.09, 48.35], [-10.44, 5.32, 48.99], [-6.83, 3.3, 48.99], [-10.44, 1.27, 48.99], [-10.34, 1.4, 46.54], [-6.97, 3.29, 46.54], [-10.34, 5.18, 46.54], [-6.98, 7.09, 46.15], [-12.58, 5.19, 45.66], [-9.2, 7.09, 45.66], [-12.58, 1.39, 45.66], [-9.2, 3.29, 45.66], [-9.22, 3.29, 43.3], [-12.59, 1.39, 43.3], [-9.22, 7.09, 43.3], [-12.59, 5.19, 43.3], [-11.45, 7.09, 42.5], [-8.07, 1.39, 42.5], [-11.45, 3.29, 42.5], [-8.07, 5.19, 42.5], [-8.09, 5.19, 40.14], [-11.47, 3.29, 40.14], [-8.09, 1.39, 40.14], [-11.47, 7.09, 40.14], [-10.33, 1.39, 39.34], [-6.95, 3.29, 39.34], [-10.33, 5.19, 39.34], [-6.95, 7.09, 39.34], [-6.96, 7.09, 36.97], [-10.34, 5.19, 36.97], [-6.96, 3.29, 36.97], [-10.34, 1.39, 36.97], [-9.2, 3.29, 36.18], [-12.58, 1.39, 36.18], [-9.2, 7.09, 36.18], [-12.58, 5.19, 36.18], [-12.54, 5.21, 33.84], [-9.15, 7.13, 33.82], [-12.59, 1.44, 33.79], [-9.22, 3.31, 33.81], [-8.02, 5.2, 33.03], [-11.44, 3.34, 32.94], [-8.05, 1.44, 32.92], [-11.4, 7.14, 33.12], [-11.4, 7.19, 30.82], [-8.12, 1.56, 30.55], [-11.38, 3.49, 30.46], [-7.93, 5.29, 30.7], [-10.1, 5.48, 29.86], [-6.84, 3.41, 29.89], [-10.36, 1.41, 29.81]], "relaxed_positions_A": [[-1.62, 2.94, 6.84], [-3.12, 2.23, 7.53], [-7.26, 7.58, 7.64], [-2.41, 0.4, 7.84], [-6.43, 1.21, 8.76], [-0.55, 6.06, 8.71], [-3.83, 5.31, 9.55], [-2.96, 2.48, 9.44], [-5.48, 3.25, 10.32], [-1.4, 4.21, 10.57], [-3.48, 3.94, 10.69], [-6.66, 1.89, 10.83], [-0.21, 5.65, 10.79], [-3.45, 7.56, 10.96], [-1.4, 7.08, 11.19], [-5.5, 0.44, 11.26], [-3.01, 1.36, 12.18], [-3.84, 6.15, 12.18], [-0.38, 5.25, 12.89], [-6.34, 2.4, 12.85], [-2.04, 3.31, 13.8], [-4.71, 4.29, 13.8], [-6.75, 3.8, 14.06], [-3.22, 1.9, 14.21], [-3.53, 5.7, 14.21], [-6.75, 0.0, 14.37], [-4.71, 7.11, 14.62], [-2.04, 0.49, 14.62], [-6.35, 1.41, 15.55], [-0.41, 6.19, 15.55], [-3.78, 5.21, 16.25], [-2.97, 2.39, 16.25], [-5.42, 3.31, 17.18], [-1.34, 4.29, 17.18], [-3.38, 3.8, 17.43], [-6.6, 1.9, 17.59], [-0.15, 5.7, 17.59], [-3.38, 0.0, 17.74], [-1.34, 7.11, 18.0], [-5.42, 0.49, 18.0], [-2.97, 1.41, 18.92], [-3.78, 6.19, 18.92], [-0.41, 5.21, 19.63], [-6.35, 2.39, 19.63], [-2.04, 3.31, 20.56], [-4.71, 4.29, 20.56], [-6.75, 3.8, 20.81], [-3.22, 1.9, 20.97], [-3.53, 5.7, 20.97], [-6.75, 0.0, 21.12], [-4.71, 7.11, 21.37], [-2.04, 0.49, 21.37], [-6.32, 1.43, 22.26], [-0.38, 6.13, 22.38], [-3.74, 5.21, 23.06], [-2.98, 2.4, 23.07], [-5.42, 3.28, 24.11], [-1.31, 4.33, 24.24], [-3.37, 3.81, 24.27], [-6.69, 1.87, 24.36], [-0.12, 5.8, 24.28], [-3.43, 0.19, 24.37], [-1.32, 7.11, 24.82], [-5.38, 0.52, 24.68], [-2.91, 1.42, 25.67], [-3.71, 6.57, 25.88], [-13.36, 5.81, 28.62], [-6.75, 2.28, 26.38], [-3.26, 5.82, 28.31], [-5.88, 3.83, 27.11], [-2.66, 7.37, 27.33], [-3.79, 1.0, 28.21], [-8.37, 2.94, 6.84], [-9.87, 2.23, 7.53], [-0.51, 7.58, 7.64], [-9.16, 0.4, 7.84], [-13.19, 1.21, 8.76], [-7.3, 6.06, 8.71], [-10.59, 5.31, 9.55], [-9.71, 2.48, 9.44], [-12.24, 3.25, 10.32], [-8.15, 4.21, 10.57], [-10.24, 3.94, 10.69], [-13.42, 1.89, 10.83], [-6.97, 5.65, 10.79], [-10.2, 7.56, 10.96], [-8.16, 7.08, 11.19], [-12.25, 0.44, 11.26], [-9.76, 1.36, 12.18], [-10.59, 6.15, 12.18], [-7.13, 5.25, 12.89], [-13.1, 2.4, 12.85], [-8.8, 3.31, 13.8], [-11.47, 4.29, 13.8], [-13.51, 3.8, 14.06], [-9.98, 1.9, 14.21], [-10.29, 5.7, 14.21], [0.0, 0.0, 14.37], [-11.47, 7.11, 14.62], [-8.8, 0.49, 14.62], [-13.1, 1.41, 15.55], [-7.16, 6.19, 15.55], [-10.54, 5.21, 16.25], [-9.72, 2.39, 16.25], [-12.17, 3.31, 17.18], [-8.09, 4.29, 17.18], [-10.13, 3.8, 17.43], [-13.35, 1.9, 17.59], [-6.91, 5.7, 17.59], [-10.13, 0.0, 17.74], [-8.09, 7.11, 18.0], [-12.17, 0.49, 18.0], [-9.72, 1.41, 18.92], [-10.54, 6.19, 18.92], [-7.16, 5.21, 19.63], [-13.1, 2.39, 19.63], [-8.8, 3.31, 20.56], [-11.47, 4.29, 20.56], [0.0, 3.8, 20.81], [-9.98, 1.9, 20.97], [-10.29, 5.7, 20.97], [0.0, 0.0, 21.12], [-11.47, 7.11, 21.37], [-8.8, 0.49, 21.37], [-13.12, 1.42, 22.19], [-7.15, 6.17, 22.27], [-10.59, 5.22, 23.07], [-9.8, 2.4, 23.05], [-12.12, 3.36, 24.22], [-8.04, 4.28, 23.91], [-10.15, 3.82, 24.28], [-13.36, 2.0, 24.88], [-6.86, 5.69, 24.34], [-10.22, 0.16, 24.32], [-8.0, 7.12, 24.69], [-12.14, 0.45, 24.65], [-9.62, 1.4, 25.6], [-10.35, 6.55, 25.86], [-7.08, 5.15, 26.4], [-13.21, 2.27, 26.66], [-9.73, 5.89, 28.26], [-0.34, 3.91, 29.28], [-9.23, 7.41, 27.21], [-10.36, 1.0, 28.14], [-0.32, 3.31, 50.82], [-4.83, 3.3, 50.05], [-1.4, 5.11, 49.69], [-4.98, 7.1, 49.68], [-1.4, 1.5, 49.69], [-0.34, 3.3, 48.41], [-3.77, 1.53, 49.04], [-0.17, 7.11, 49.04], [-3.77, 5.08, 49.04], [-3.68, 5.21, 46.6], [-0.31, 7.1, 46.59], [-3.68, 1.4, 46.6], [-0.31, 3.3, 46.2], [-5.91, 1.4, 45.72], [-2.53, 3.3, 45.72], [-5.91, 5.2, 45.72], [-2.53, 7.1, 45.72], [-2.55, 7.1, 43.35], [-5.93, 5.2, 43.35], [-2.55, 3.3, 43.35], [-5.93, 1.4, 43.35], [-4.79, 3.3, 42.56], [-1.41, 5.2, 42.56], [-4.79, 7.1, 42.56], [-1.41, 1.4, 42.56], [-1.42, 1.4, 40.19], [-4.8, 7.1, 40.19], [-1.42, 5.2, 40.19], [-4.8, 3.3, 40.19], [-3.66, 5.2, 39.39], [-0.28, 7.1, 39.39], [-3.66, 1.4, 39.39], [-0.28, 3.3, 39.39], [-0.3, 3.3, 37.03], [-3.68, 1.4, 37.03], [-0.3, 7.1, 37.03], [-3.68, 5.2, 37.03], [-2.53, 7.1, 36.23], [-5.91, 5.2, 36.23], [-2.53, 3.3, 36.23], [-5.91, 1.4, 36.23], [-5.89, 1.44, 33.85], [-2.51, 3.19, 33.87], [-5.87, 5.19, 33.87], [-2.54, 7.11, 33.86], [-1.35, 1.33, 32.89], [-4.79, 7.11, 33.01], [-1.4, 5.14, 33.28], [-4.72, 3.31, 33.02], [-4.51, 3.37, 30.62], [-1.48, 5.36, 30.97], [-5.1, 7.17, 30.74], [-1.29, 1.38, 30.49], [-3.66, 1.23, 29.97], [-0.06, 6.96, 29.95], [-3.65, 5.54, 30.0], [-7.08, 7.11, 50.82], [-11.59, 7.1, 50.05], [-8.15, 1.31, 49.69], [-11.73, 3.3, 49.68], [-8.15, 5.3, 49.69], [-7.1, 7.1, 48.41], [-10.53, 5.33, 49.04], [-6.92, 3.31, 49.04], [-10.52, 1.28, 49.04], [-10.43, 1.41, 46.6], [-7.06, 3.3, 46.59], [-10.43, 5.2, 46.6], [-7.06, 7.1, 46.2], [-12.67, 5.2, 45.72], [-9.29, 7.1, 45.72], [-12.67, 1.4, 45.72], [-9.29, 3.3, 45.72], [-9.3, 3.3, 43.35], [-12.68, 1.4, 43.35], [-9.3, 7.1, 43.35], [-12.68, 5.2, 43.35], [-11.54, 7.1, 42.56], [-8.16, 1.4, 42.56], [-11.54, 3.3, 42.56], [-8.16, 5.2, 42.56], [-8.18, 5.2, 40.19], [-11.56, 3.3, 40.19], [-8.18, 1.4, 40.19], [-11.56, 7.1, 40.19], [-10.41, 1.4, 39.39], [-7.04, 3.3, 39.39], [-10.41, 5.2, 39.39], [-7.04, 7.1, 39.39], [-7.05, 7.1, 37.03], [-10.43, 5.2, 37.03], [-7.05, 3.3, 37.03], [-10.43, 1.4, 37.03], [-9.29, 3.3, 36.23], [-12.67, 1.4, 36.23], [-9.29, 7.1, 36.23], [-12.67, 5.2, 36.23], [-12.63, 5.23, 33.88], [-9.21, 7.12, 33.83], [-12.67, 1.44, 33.84], [-9.37, 3.3, 33.9], [-8.11, 5.13, 33.14], [-11.57, 3.34, 32.98], [-8.11, 1.49, 33.05], [-11.47, 7.15, 33.15], [-11.38, 7.22, 30.83], [-8.37, 2.22, 30.73], [-11.62, 3.51, 30.46], [-8.34, 4.51, 30.84], [-10.31, 5.41, 29.8], [-6.62, 3.45, 29.73], [-10.5, 1.51, 29.78]], "largest_force_eV_per_A": 0.065}, "notes_on_the_results": {"warnings": ["TeO₂'s bare levels, and so the dipole, are those of its partly filled plane, and may be far from a real surface's. So may the line-up, where the crystals hardly bond.", "AlP's bare levels, and so the dipole, are those of its partly filled plane, and may be far from a real surface's. So may the line-up, where the crystals hardly bond.", "The joined cell has rearranged, moving an atom of O in TeO₂ by 2.5 Å, and another search could end elsewhere.", "The crystals have begun to react or mix, and the values include that. These atoms have lost at least half of their shortest bonds to their own crystal, and are bonded to the other: 3 O of TeO₂ (from Te to Al) and 1 Te of TeO₂ (from O to P)."]}, "run_times": ["structure search with the learned potential PET-MAD and D3 (256 atoms): 1,440 s on 16 vCPUs (AMD EPYC).", "r²SCAN+rVV10 potentials and edges of a bulk crystal in our DFT code, 2 runs (2 to 12 atoms): 5 to 12 s each on 16 vCPUs (AMD EPYC).", "HSE06 band edges of a bulk crystal in our DFT code, 2 runs (2 to 12 atoms): 4 to 10 s each on 16 vCPUs (AMD EPYC).", "r²SCAN+rVV10 relaxation of a slab in our DFT code, 7 runs (112 to 256 atoms): 45 to 1,621 s each on 16 vCPUs (AMD EPYC, Intel Xeon).", "r²SCAN+rVV10 single point of a slab in our DFT code, 7 runs (112 to 256 atoms): 32 to 271 s each on 16 vCPUs (AMD EPYC, Intel Xeon)."]}